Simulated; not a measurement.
{"property": "segregation of a dopant, solute or vacancy to a planar fault", "host": "InN", "host_structure": "wurtzite", "fault": "I2 stacking fault on (0 0 0 1)", "guest": "interstitial He, neutral", "series": ["Interstitials at the I2 stacking fault on (0 0 0 1) in wurtzite InN"], "definition": "A segregation energy is that of the cell with the guest at a site, less that with it at the reference, 10.1 Å from the fault's middle. A negative one means that the fault binds the guest. The record is for this charge alone, which needn't be the stable one.", "method": "r²SCAN, with plane waves and PAW, in a fixed periodic cell of 192 sites, in which the faults lie 23 Å apart and the guest 12.3 Å from its images. The learned potential PET-MAD, which knows no charge, relaxed 32 starts, in the empty spheres and bonds near the fault and far from it. r²SCAN relaxed every atom from 9 starts, among them the potential's lowest forms, shaken and without symmetry. The plane waves faded out smoothly about a cutoff of 510 eV, with Gaussian smearing of 0.01 eV, and energies are taken to zero width. The k-mesh was 2×2×1, shifted off Γ. The DFT code's search for lower electronic states ran on each final structure, and included magnetic ones. HSE06 and PBEsol repeated the main sites as single points on r²SCAN's structures, at 480 and 480 eV. The structures were scaled by 0.998 for PBEsol, which brings the pure host to that functional's own volume. There is no spin–orbit coupling, and no vibration or temperature. Neighbours are listed out to 2.64 Å, or to 1.22 times the nearest one's distance if that is more.", "known_errors": "No segregation energy has been checked against a measurement. Wider or longer cells moved ten guests' energies by 0.003 eV (3%) on average, and at most by 0.019. A search with about three times the starts, and harder shakes, changed one of 32 cases drawn at random by over 0.01 eV: an interstitial H, by 0.08. None of those guests had a lone pair.", "segregation_energy_on_the_lowest_site_found_in_the_fault's_own_layers_eV": {"r2SCAN": 0.384, "HSE06": 0.369, "PBEsol": 0.33}, "agreement": "The methods agree on the sign. They span 0.054, or 15% of their mean size.", "lowest_site_near_the_fault": {"height_ang": 4.28, "segregation_energy_eV": {"r2SCAN": -0.001, "HSE06": -0.001, "PBEsol": -0.001}}, "sites": [{"height_ang": -1.07, "segregation_energy_eV": {"r2SCAN": 0.385}, "r2SCAN": {"neighbours_ang": "2 N at 2.208, 2 N at 2.211, 3 In at 2.514, 3 In at 2.538", "bader_charge_e": -0.08, "gap_on_a_mesh_that_misses_the_band_edges_eV": 1.14}}, {"height_ang": 1.07, "segregation_energy_eV": {"r2SCAN": 0.395}, "r2SCAN": {"neighbours_ang": "1 In at 2.236, 3 In at 2.247, 3 N at 2.490, 3 N at 2.506", "bader_charge_e": -0.07, "gap_on_a_mesh_that_misses_the_band_edges_eV": 1.15}}, {"height_ang": -1.8, "segregation_energy_eV": {"r2SCAN": 0.395}, "r2SCAN": {"neighbours_ang": "1 In at 2.233, 3 In at 2.248, 3 N at 2.490, 3 N at 2.503", "bader_charge_e": -0.07, "gap_on_a_mesh_that_misses_the_band_edges_eV": 1.14}}, {"height_ang": 1.81, "segregation_energy_eV": {"r2SCAN": 0.384, "HSE06": 0.369, "PBEsol": 0.33}, "r2SCAN": {"neighbours_ang": "4 N at 2.211, 3 In at 2.513, 3 In at 2.537", "bader_charge_e": -0.08, "gap_on_a_mesh_that_misses_the_band_edges_eV": 1.14}}, {"height_ang": 4.28, "segregation_energy_eV": {"r2SCAN": -0.001, "HSE06": -0.001, "PBEsol": -0.001}, "r2SCAN": {"neighbours_ang": "3 N at 2.356, 3 In at 2.362, 3 N at 2.685, 3 In at 2.735", "bader_charge_e": -0.07, "gap_on_a_mesh_that_misses_the_band_edges_eV": 1.15}}, {"height_ang": -10.06, "role": "the reference", "stands_at_eV": 0.0, "r2SCAN": {"neighbours_ang": "3 N at 2.355, 3 In at 2.363, 3 N at 2.682, 3 In at 2.733", "bader_charge_e": -0.07, "gap_on_a_mesh_that_misses_the_band_edges_eV": 1.13}}], "relaxation_volume_at_the_reference_from_the_cell's_pressure_r2SCAN_ang3": 2.9, "clean_fault_r2SCAN": {"energy_mJ_per_m2": 83.4, "expansion_along_the_normal_ang": 0.038, "volume_for_each_site_ang3": 15.62}, "perfect_crystal_r2SCAN": {"space_group": "P6_3mc (186)", "unstrained_cell_to_which_the_indices_refer": {"a_ang": 3.548, "b_ang": 3.548, "c_ang": 5.722, "alpha": 90.0, "beta": 90.0, "gamma": 120.0}, "bulk_modulus_at_fixed_shape_and_sites_GPa": 140, "unstrained_gap_eV": 0.08}, "structures_r2SCAN": {"about": "The atoms are those nearest the guest, in Å from it, with z along the fault's normal.", "cell_ang": [[10.643, -6.145, 0.0], [0.0, 12.289, 0.0], [-1.774, -1.024, 22.926]], "at_a_height_of_1.81_ang": ["He 0.000 0.000 0.000", "N 0.000 0.000 -2.209", "N 1.808 1.044 0.730", "N 0.000 -2.088 0.730", "N -1.808 1.043 0.730", "In -1.790 -1.034 1.430", "In 0.000 2.066 1.430", "In 1.789 -1.034 1.430", "In 1.789 1.032 -1.473", "In 0.000 -2.066 -1.473", "In -1.789 1.032 -1.473"], "at_the_reference": ["He 0.000 0.000 0.000", "N -1.798 1.038 1.111", "N 0.000 -2.077 1.111", "N 1.798 1.038 1.111", "In -1.821 1.051 -1.079", "In 0.000 -2.103 -1.079", "In 1.821 1.051 -1.079", "N -1.766 -1.020 -1.742", "N 0.000 2.039 -1.742", "N 1.766 -1.020 -1.742", "In -1.779 -1.027 1.803", "In 0.000 2.054 1.803", "In 1.778 -1.027 1.803"]}, "run_times": ["r²SCAN relaxation of the perfect crystal, in the DFT code (4 atoms): 14 s on 8 vCPUs (AMD EPYC).", "r²SCAN relaxation of a fault, with single points of it and of the perfect crystal, in the DFT code (16 atoms): 78 s on 16 vCPUs (AMD EPYC).", "a search of a guest's sites and forms on the learned potential PET-MAD (192 atoms): 162 s on 16 vCPUs (Intel Xeon).", "r²SCAN runs of the wide cell without a guest, in the DFT code, 2 runs (192 atoms): 28 to 160 s each on 16 vCPUs (AMD EPYC, Intel Xeon).", "r²SCAN relaxation and single point of a guest at one site, in the DFT code, 9 runs (193 atoms): 258 to 835 s each on 16 vCPUs (AMD EPYC, Intel Xeon, Intel Xeon 6975P-C).", "HSE06 single points on r²SCAN's structures, in the DFT code (193 atoms): 78 s on one H100.", "PBEsol search for the perfect crystal's volume, in the DFT code (4 atoms): 5 s on 8 vCPUs (AMD EPYC).", "PBEsol single points on r²SCAN's structures, in the DFT code, 3 runs (193 atoms): 238 to 731 s each on 16 vCPUs (AMD EPYC, Intel Xeon Platinum 8375C)."]}